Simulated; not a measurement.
{"series": "Adsorption of phenol on α-Al₂O₃(0001)", "what_changes": "how the surface is ended", "about": "These values are gathered from the members' own records, and the series may have further members that aren't given here. A pair of members is compared in the methods that have both. The methods disagree on it if two put it in opposite orders, each by more than any stated margin, and it's otherwise too close to tell if one is within that margin. Signs are counted likewise. A percentage is null where the mean size is within the margin. Agreement between methods doesn't show that they're right.", "quantities": [{"quantity": "adsorption energy, in eV", "methods_and_checks": ["Plane-wave PAW DFT, with one adsorbate in a periodic slab's cell. A learned potential proposed the poses, r²SCAN+rVV10 relaxed the best, and the other functionals took its lowest structure, which they relaxed again on metals and left as it was elsewhere, so another form may be lower in them. Each value is for the lowest structure found in which the adsorbate stays whole, counted from the clean slab and the free adsorbate, and is negative for binding. A member that reacted in every start, or in effect in its lowest structure, is missing. Reactions weren't searched for and no barrier was calculated, so a member with no remark on a lower product may be only metastable too. Members can also differ in their cell, as each one's coverage shows, and unlike surfaces in their slab's thickness and in how fully they're ended."], "members": [{"member": "bare α-Al₂O₃(0001)", "note": "0.7 per nm²; O bonded to the surface's Al at 2.01 Å", "r²SCAN+rVV10": -1.79, "rev-vdW-DF2": -1.54, "RPBE-D3": -1.5, "HSE06-D3": -1.88, "ωB97M-V": -1.86}, {"member": "fluorinated α-Al₂O₃(0001), with 15.3 bridging F per nm²", "note": "0.7 per nm²; no bond to the surface; its class is unchecked against measurements", "r²SCAN+rVV10": -0.47, "rev-vdW-DF2": -0.38, "RPBE-D3": -0.41, "HSE06-D3": -0.52, "ωB97M-V": -0.5}, {"member": "hydroxylated α-Al₂O₃(0001), with 15.3 bridging OH per nm²", "note": "0.7 per nm²; hydrogen-bonded; its class is unchecked against measurements", "r²SCAN+rVV10": -0.94, "rev-vdW-DF2": -0.86, "RPBE-D3": -0.91, "HSE06-D3": -0.99, "ωB97M-V": -0.93}], "agreement": {"margin": 0.05, "all methods": {"on_each_member's_sign": {"agree": 3, "disagree": 0}, "on_each_pair's_order": {"agree": 3, "disagree": 0}}, "rev-vdW-DF2 against r²SCAN+rVV10": {"on_each_member's_sign": {"agree": 3, "disagree": 0}, "on_each_pair's_order": {"agree": 3, "disagree": 0}, "mean_difference": 0.14, "mean_absolute_difference_as_percent_of_the_mean_size": 13.1, "mean_absolute_difference_in_changes_between_members_as_percent_of_their_mean_size": 12.9}, "RPBE-D3 against r²SCAN+rVV10": {"on_each_member's_sign": {"agree": 3, "disagree": 0}, "on_each_pair's_order": {"agree": 3, "disagree": 0}, "mean_difference": 0.127, "mean_absolute_difference_as_percent_of_the_mean_size": 11.9, "mean_absolute_difference_in_changes_between_members_as_percent_of_their_mean_size": 19.7}, "HSE06-D3 against r²SCAN+rVV10": {"on_each_member's_sign": {"agree": 3, "disagree": 0}, "on_each_pair's_order": {"agree": 3, "disagree": 0}, "mean_difference": -0.0633, "mean_absolute_difference_as_percent_of_the_mean_size": 5.9, "mean_absolute_difference_in_changes_between_members_as_percent_of_their_mean_size": 3.0}, "ωB97M-V against r²SCAN+rVV10": {"on_each_member's_sign": {"agree": 3, "disagree": 0}, "on_each_pair's_order": {"agree": 3, "disagree": 0}, "mean_difference": -0.03, "mean_absolute_difference_as_percent_of_the_mean_size": 3.4, "mean_absolute_difference_in_changes_between_members_as_percent_of_their_mean_size": 6.1}}}]}